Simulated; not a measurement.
{"title": "Diffusion of Ni through Ti₅Si₃, as an interstitial", "series": ["Guests in Ti₅Si₃, between the sites", "Ni in silicides, between the sites"], "method": "Plane-wave PAW DFT in our DFT code, in a neutral periodic cell of the ideal crystal, of fixed size, at 0 K, with no zero-point energy or spin–orbit coupling. The learned potential PET-OMat-S 1.0 proposed starting structures, and gives none of the values. r²SCAN relaxed them with quicker settings: a 2×2×2 k-mesh, a smearing of 0.2 eV, coarser grids, larger cores for a host's late metals, and plane waves that fade out around 390 eV. r²SCAN's energies are single points at those structures, on a 5×5×5 mesh (interpolated from a coarser one) with that cutoff at 510 eV and a search for lower electronic and magnetic states, and are extrapolated from a smearing of 0.1 eV to none. PBEsol, RPBE and optB86b-vdW gave single points on the coarse mesh, with spin only where r²SCAN has moments and with those structures stretched to each one's own lattice, and take r²SCAN's correction for the mesh.", "search": "The potential found 8 forms and tried 43 paths between them. r²SCAN then made 11 relaxations, screened the saddles that could matter by single points, and made 8 climbing-image elastic bands, from bent starts. No saddle's vibrations were calculated. The search lets the guest push out a host atom that stays near, but adds no other defect to the ideal crystal. This is diffusion through the perfect lattice, while in a real film grain boundaries are often much faster.", "definitions": "The migration barrier is the highest saddle of the lowest path found on which the guest can travel without end, over the defect's lowest form. The highest saddle over the guest's own element is the solution energy plus the barrier. The guest comes from face-centred cubic Ni, whose atoms' moments, in μB, are 0.7 in r²SCAN, 0.6 in PBEsol, 0.7 in RPBE and 0.6 in optB86b-vdW. A relaxation volume is by how much the defect would swell the crystal at a fixed shape (which the bulk modulus also assumes), and directions are on the conventional cell's three axes.", "known_errors": "Interstitials' barriers in compounds haven't been checked against measurements. In tests, a final mesh 1.6 times as dense moved 9 barriers by 0.01 eV on average (0.4% of their size, and 0.03 eV at most), and 21 vacancies' formation energies by 0.03 eV on average (1.4% of their size, and 0.13 eV at most). Cells of twice the size moved 14 barriers by 0.09 eV on average (3.0% of their size, and 0.39 eV at most), and 12 vacancies' formation energies by 0.07 eV on average (2.3% of their size, and 0.29 eV at most). VASP in our DFT code's place moved 7 barriers by 0.01 eV on average (0.3% of their size, and 0.02 eV at most), and 4 vacancies' formation energies by 0.01 eV on average (0.3% of their size, and 0.02 eV at most). The search can miss a lower path or form. Of 53 routes that a test searched again, twice as hard and with other potentials, 4 ended with a saddle or a resting form over 0.1 eV lower, and 2 with one that much higher, by up to 23% of the barrier. ", "host": {"name": "Ti₅Si₃", "structure": "Mn₅Si₃ type", "space_group": "P6_3/mcm (193)", "r²SCAN lattice constants, Å": [7.444, 7.444, 5.113], "r²SCAN bulk modulus, GPa": 148, "supercell": "144 sites, at least 12.89 Å from their images", "formation energy, eV per atom": {"r²SCAN": -0.81, "PBEsol": -0.84, "RPBE": -0.75, "optB86b-vdW": -0.78}, "r²SCAN chemical potentials, in eV from the pure elements'": {"Ti-rich": {"Ti": 0.0, "Si": -2.17}, "Si-rich": {"Ti": -1.3, "Si": 0.0}}}, "values": {"migration barrier, eV": {"r²SCAN": 0.37, "PBEsol": 0.32, "RPBE": 0.26, "optB86b-vdW": 0.3}, "solution energy, eV": {"r²SCAN": 0.45, "PBEsol": 0.35, "RPBE": 0.47, "optB86b-vdW": 0.29}, "highest saddle over the guest's own element, eV": {"r²SCAN": 0.82, "PBEsol": 0.67, "RPBE": 0.73, "optB86b-vdW": 0.59}, "directions": "That barrier is for travel along [0 0 1] or any equivalent.", "migration barrier in all three dimensions, eV": {"r²SCAN": 2.43, "PBEsol": 2.44, "RPBE": 2.24, "optB86b-vdW": 2.45}, "agreement": "r²SCAN, PBEsol, RPBE and optB86b-vdW put the migration barrier from 0.26 to 0.37 eV, a spread of 30% of r²SCAN's value."}, "rates": {"about": "Each is log₁₀ of a rate in s⁻¹, as ν exp(−E/kT) with that functional's energy. ν is 3.9 THz, the frequency in a sine-shaped well of the limiting hop's r²SCAN height, length and mass. That leaves out the entropy and the number of equivalent hops, which can add two or more decades, and an error of 0.1 eV is 0.75 decades at 400 °C. Where the barrier is under a few kT, this law doesn't hold.", "one interstitial's passages over the highest saddle": {"100 °C": {"r²SCAN": 7.6, "PBEsol": 8.3, "RPBE": 9.0, "optB86b-vdW": 8.6}, "400 °C": {"r²SCAN": 9.8, "PBEsol": 10.2, "RPBE": 10.6, "optB86b-vdW": 10.3}, "800 °C": {"r²SCAN": 10.8, "PBEsol": 11.1, "RPBE": 11.3, "optB86b-vdW": 11.2}}}, "the lowest form, in r²SCAN": {"form": "The guest lies off the sites, 1.86 Å from the nearest.", "guest's nearest atoms' distances, Å": {"Ti": [2.17, 2.17, 2.17]}, "guest's moment, μB": 0.0, "relaxation volume, Å³": 10.7, "atoms around the guest (x y z from it, Å)": "Ti 1.09 -1.88 0.00; Ti 1.08 1.88 0.00; Ti -2.17 0.00 0.00; Si 2.88 0.00 0.00; Si -1.44 -2.49 0.00; Si -1.44 2.50 0.00; Ti 1.85 0.00 2.50; Ti -0.93 -1.60 2.50; Ti -0.92 1.60 2.50; Ti 1.85 0.00 -2.51; Ti -0.93 -1.60 -2.51; Ti -0.93 1.60 -2.51"}, "the highest saddle, in r²SCAN": {"on a hop in which": "the guest moves 1.36 Å", "guest's nearest atoms' distances, Å": {"Ti": [2.24, 2.24, 2.37, 2.45, 2.64, 2.64], "Si": [2.64]}, "guest's moment, μB": 0.0, "relaxation volume, Å³": 10.8, "atoms around the guest (x y z from it, Å)": "Ti -0.63 1.86 -1.07; Ti -0.63 -1.87 -1.07; Ti -1.56 0.00 1.78; Ti 2.27 0.00 -0.92; Si -2.47 0.00 -0.93; Ti 1.31 1.61 1.63; Ti 1.31 -1.62 1.62; Si -1.10 2.53 1.61; Si -1.10 -2.54 1.61; Si 1.83 2.56 -0.94; Si 1.83 -2.57 -0.94"}, "path": {"about": "Energies here are r²SCAN's with the quicker settings, over form A, which is the lowest with the final ones. These hops can be repeated without end, and each round advances the guest by 2.56 Å along [0 0 1] on average.", "forms": {"A": {"energy, eV": 0.0, "form": "The guest lies off the sites, 1.86 Å from the nearest."}, "B": {"energy, eV": 0.25, "form": "The guest lies off the sites, 1.81 Å from the nearest."}}, "hops": [{"from": "A", "to": "B", "in which": "the guest moves 1.36 Å", "top, eV": 0.33}, {"from": "B", "to": "B", "in which": "the guest moves 0.68 Å", "top, eV": 0.29}, {"from": "B", "to": "A", "in which": "the guest moves 1.36 Å", "top, eV": 0.33}]}, "run_times": ["r²SCAN relaxation of the perfect supercell, in our DFT code (144 atoms): 132 s on 16 vCPUs (AMD EPYC).", "r²SCAN single points at the full cutoff, on the fine mesh with a search for lower electronic states, and on the coarse mesh, in our DFT code, 5 runs (144 to 145 atoms): 2,046 to 6,379 s each on 32 vCPUs (AMD EPYC, Intel Xeon).", "single points in PBEsol, RPBE, optB86b-vdW, in our DFT code, 2 runs (144 to 145 atoms): 245 to 3,562 s each on 8 vCPUs (AMD EPYC, Intel Xeon).", "relaxations of a reference crystal or molecule in each functional, in our DFT code, 8 runs (1 to 16 atoms): 6 to 43 s each on 8 vCPUs (AMD EPYC).", "a search for forms and paths with the learned potential PET-OMat-S 1.0, which only proposes structures (145 atoms): 651 s on 8 vCPUs (AMD EPYC).", "a stretch of the search for the lowest path, which is many r²SCAN relaxations and elastic bands, in our DFT code, 4 runs (145 atoms): 1,316 to 3,134 s each on 16 vCPUs (AMD EPYC, Intel Xeon)."]}